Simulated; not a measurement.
{"fragment": "CN", "formula": "CN", "covered_by": "Al(CH3)*, about 7.5 a nm²", "face": "NiAl(110)", "about": "Part of a network of reactions for the thermal atomic layer deposition of NiAl on itself. The slab was cut from the crystal at rev-vdW-DF2's lattice (a = 2.881 Å), and is 6.2 Å thick, with its lowest 50% of atoms held and Al and Ni outermost. In rev-vdW-DF2 it had the lowest surface energy of 8 endings of 5 low-index faces that aren't polar, each in its smallest cell, at chemical potentials midway between those of the film's equilibria with its two neighbouring solids. In rev-vdW-DF2's tests of this slab with Cl, CO and an adatom, a finer k-mesh than the energies' moved an energy of adsorption by up to 0.02 eV (1.2%), a wider cell (where the site was the same) by 0.01 eV (1.1%), and more held layers by 0.04 eV (2.9%), where the percentages are of those energies' mean size.", "method": "Plane-wave PAW DFT. rev-vdW-DF2 made the structures and vibrations, from starts that learned potentials proposed, and r²SCAN+rVV10, optB88-vdW and RPBE are single points on those structures. optB88-vdW is close kin to rev-vdW-DF2, so their agreement shows little. RPBE has no dispersion, so it binds large fragments too weakly, to the slab and to each other. A star marks what is adsorbed. Energies are electronic, with no zero-point energy unless they say so. PET-MAD ran with D3 dispersion.", "no_result": "In DFT no start left it on the surface with the layer and the slab whole, and with no bond to a spectator that would count here as another species. That doesn't show that it can't bind.", "run_times": ["a search for a fragment's layers with the learned potential PET-MAD (119 atoms): 1,716 s on 16 vCPUs (AMD EPYC).", "anneals by molecular dynamics, and relaxations with a learned potential, and not DFT (99 atoms): 144 s on one shared H100.", "relaxations with a learned potential, and not DFT, 2 runs (99 to 101 atoms): 1 to 2 s each on one shared H100.", "rev-vdW-DF2 relaxation of a slab, 4 runs (99 to 101 atoms): 70 to 285 s each on 16 vCPUs (AMD EPYC, Intel Xeon).", "rev-vdW-DF2 single point on a slab, with a search for lower electronic states, 2 runs (99 atoms): 36 to 195 s each on 16 vCPUs (AMD EPYC).", "a search for a fragment's poses with the learned potential PET-MAD (66 atoms): 127 s on 16 vCPUs (AMD EPYC).", "a search for a fragment's poses among spectators with the learned potential PET-MAD (101 atoms): 315 s on 16 vCPUs (AMD EPYC).", "r²SCAN+rVV10 single point on a slab, with a search for lower electronic states (99 atoms): 129 s on 16 vCPUs (AMD EPYC).", "optB88-vdW single point on a slab, with a search for lower electronic states (99 atoms): 33 s on 16 vCPUs (AMD EPYC).", "RPBE single point on a slab, with a search for lower electronic states (99 atoms): 22 s on 16 vCPUs (AMD EPYC)."]}